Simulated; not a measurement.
{"material": "I4₁/a ZrGeO₄(001) on Pnna GeAsSe(001)", "family": "junctions of semiconductors and insulators", "design": {"substrate": "GeAsSe", "film": "ZrGeO4", "fit": 1}, "method": "One abrupt interface between two stoichiometric slabs in vacuum, at 0 K, with the film strained to the substrate. Indices are on the axes of each space group's standard setting. Each crystal was relaxed beforehand in r²SCAN+rVV10 in VASP. The learned potential PET-MAD ranked its faces and endings, and with D3 chose the arrangement, and but for magnetic metals and some other magnets set the film's thinning and inner displacements and each slab's far face, which DFT holds as they are. r²SCAN+rVV10 in our DFT code (PAW, 480 eV, dipole correction) relaxed up to 6 Å on each side of the interface, and the same atoms of each slab alone, for up to three pairs of endings. The values are those of the pair with the highest work of separation less the cost of its two cuts, which is the potential's less what the bare slabs gain in DFT. Band edges are those of the unstrained bulk crystals in HSE06, plus any spin–orbit shift from r²SCAN in VASP, lined up by the atoms' potentials in each slab's middle, and followed to the interface along any field there.", "check_against_measurements": {"summary": "The valence offsets were compared with published measurements on 103 pairs, whatever face was measured, and the conduction offsets on 40, many of them derived from measured gaps. They were 0.91 and 0.93 eV off (root mean square). Half of the valence offsets were within 0.38 eV, but 19 missed by over 1 eV, and the worst by 3.9 eV. Sorted afterwards, those with a face that is said to be made neutral by a partly filled plane, or with a warning of a field, did no better than predicting no change, and those with a gap of over 6 eV were about 1.2 eV off. The work and the dipole are unchecked. About a fifth of the library was added after this comparison: most of its magnets, ordered alloys and semimetals, every crystal of over 24 atoms, and those with Pr, Nd or a noble gas.", "properties": {"valence offset": {"bar": "missed, with a mean error in a change of 0.92 eV, against a bar of 0.35 and 1.76 for predicting no change", "least_change_taken_as_resolved": "0.95 eV"}, "conduction offset": {"bar": "missed, with a mean error in a change of 0.70 eV, against a bar of 0.35 and 1.42 for predicting no change", "least_change_taken_as_resolved": "0.95 eV"}}}, "known_limit": "Our DFT code often warns that a k-mesh, which is shifted off Γ, lacks the crystal's symmetry. For 107 bulk crystals with that warning, the HSE06 gaps were within 0.1 eV of VASP's. Its effect on the slabs is untested.", "warnings": ["Nothing tests how far the two crystals would react in time, or whether this interface could be grown. Other faces, endings or oxygen contents can give very different values."], "substrate": {"formula": "GeAsSe", "space_group": "Pnna", "lattice_lengths_A": [5.091, 10.189, 11.843], "face": "(001)", "cells_in_the_ending": 1, "outer_planes_before_relaxing": "As₂Se₂, Ge₃ at 1.6 Å, Ge at 1.8 Å", "on_the_relaxed_bare_face": "each element's outermost atom lies at a depth of 0.0 Å for Se, 0.3 Å for As and 1.5 Å for Ge", "hse06_gap_eV": 2.28, "r2scan_rvv10_gap_without_spin_orbit_coupling_eV": 1.83, "spin_orbit_coupling_included": true, "bare_ionisation_energy_eV": 6.04, "bare_electron_affinity_eV": 3.76}, "film": {"formula": "ZrGeO4", "space_group": "I4_1/a", "lattice_lengths_A": [4.869, 4.869, 10.553], "face": "(001)", "cells_in_the_ending": 1, "outer_planes_before_relaxing": "O₂, ZrGe at 0.9 Å, O₂ at 1.7 Å, O₂ at 2.6 Å", "on_the_relaxed_bare_face": "each element's outermost atom lies at a depth of 0.0 Å for O, 0.7 Å for Ge and 0.9 Å for Zr", "note": "The lattice lengths are the unstrained crystal's, and the bare levels the strained film's.", "hse06_gap_eV": 5.82, "r2scan_rvv10_gap_without_spin_orbit_coupling_eV": 4.63, "spin_orbit_coupling_included": true, "bare_ionisation_energy_eV": 8.82, "bare_electron_affinity_eV": 3.0}, "fit": "2 cells of ZrGeO₄(001) on 1 of GeAsSe(001), with [100] along [100], in 51.9 Å² and 132 atoms; the film is strained by +4.6% and +4.6% in the plane and −3.5% along its normal", "values": {"valence_offset_eV": -2.05, "conduction_offset_eV": 1.5, "work_of_separation_J_per_m2": 0.49, "shortest_distance_across_A": 2.99, "interface_dipole_eV": 0.74, "alignment": "straddling (type I), with the lower conduction edge in GeAsSe and the higher valence edge in GeAsSe"}, "standard_errors": {}, "definitions": {"valence_offset_eV": "The film's valence edge less the substrate's.", "conduction_offset_eV": "The film's conduction edge less the substrate's.", "work_of_separation_J_per_m2": "The energy to part the interface into two relaxed slabs, with the film still strained.", "shortest_distance_across_A": "The shortest distance between an atom of the substrate and one of the film.", "interface_dipole_eV": "How far joining raises the film's levels against the substrate's, from where a common vacuum level puts them."}, "search": ["the learned potential PET-MAD, with D3's dispersion, relaxed 32 placings, and has a work of separation of 0.52 J/m² for this one", "GeAsSe ends, before relaxing and in one cell of its face, in As₂Se₂, Ge₃ at 1.6 Å, Ge at 1.8 Å", "ZrGeO₄ ends, before relaxing and in one cell of its face, in O₂, ZrGe at 0.9 Å, O₂ at 1.7 Å, O₂ at 2.6 Å"], "other_endings": [], "bonding": "shortest distance across 2.99 Å (O–As, the film's atom first); contacts within 1.17 times their covalent radii and 0.7 Å of both atoms' shortest: Zr–Se 3.9 per nm² at 3.16 Å", "structure": {"cell_A": [[5.091, 0.0, 0.0], [0.0, 10.189, 0.0], [0.0, 0.0, 53.76]], "symbols": "Se Se As As Ge Ge Ge Ge As As Se Se Se Se As As Ge Ge Ge Ge As As Se Se Se Se As As Ge Ge Ge Ge As As Se Se Se Se As As Ge Ge Ge Ge As As Se Se O O Zr Ge O O O O Zr Ge O O O O Zr Ge O O O O Zr Ge O O O O Zr Ge O O O O Zr Ge O O O O Zr Ge O O O O Zr Ge O O O O Zr Ge O O O O Zr Ge O O O O Zr Ge O O O O Zr Ge O O O O Zr Ge O O O O Zr Ge O O", "substrate_atoms": 48, "positions_from_the_learned_potential_A": [[4.74, 1.58, 6.87], [2.9, 8.61, 6.87], [0.4, 5.96, 7.15], [2.15, 4.23, 7.15], [3.82, 10.19, 8.36], [1.52, 7.64, 8.55], [1.03, 2.56, 8.55], [3.82, 5.1, 8.75], [0.41, 9.31, 9.95], [2.15, 0.88, 9.95], [4.72, 3.49, 10.23], [2.92, 6.7, 10.23], [0.36, 6.69, 12.85], [2.18, 3.5, 12.85], [4.69, 0.87, 13.09], [2.95, 9.32, 13.09], [1.27, 5.09, 14.34], [3.6, 2.55, 14.51], [4.04, 7.64, 14.51], [1.27, 0.0, 14.69], [4.69, 4.22, 15.94], [2.95, 5.97, 15.94], [0.36, 8.6, 16.17], [2.18, 1.59, 16.17], [4.73, 1.59, 18.77], [2.91, 8.6, 18.77], [0.4, 5.97, 19.01], [2.15, 4.22, 19.01], [3.82, 0.0, 20.26], [1.5, 7.64, 20.43], [1.05, 2.55, 20.43], [3.82, 5.09, 20.61], [0.4, 9.32, 21.86], [2.15, 0.87, 21.86], [4.73, 3.5, 22.09], [2.91, 6.69, 22.09], [0.37, 6.67, 24.7], [2.18, 3.5, 24.71], [4.7, 0.87, 25.01], [2.94, 9.32, 25.0], [1.27, 5.09, 26.21], [3.61, 2.58, 26.37], [4.03, 7.59, 26.36], [1.28, 10.18, 26.61], [4.71, 4.21, 27.81], [2.93, 5.97, 27.81], [0.35, 8.55, 28.01], [2.21, 1.61, 28.02], [0.2, 3.81, 46.89], [2.34, 6.35, 46.89], [3.81, 5.08, 45.98], [1.27, 7.63, 46.22], [5.02, 6.71, 45.34], [2.6, 3.45, 45.34], [2.65, 5.92, 44.3], [4.98, 4.24, 44.3], [3.81, 2.53, 43.54], [1.27, 5.08, 43.52], [2.1, 3.7, 42.71], [0.43, 6.46, 42.71], [2.98, 6.44, 41.82], [4.64, 3.72, 41.82], [1.27, 7.63, 40.97], [3.81, 5.08, 40.98], [2.45, 4.27, 40.13], [0.09, 5.9, 40.13], [0.09, 3.35, 39.27], [2.45, 6.81, 39.27], [1.27, 5.08, 38.43], [3.81, 7.63, 38.42], [4.64, 6.27, 37.58], [2.98, 3.89, 37.58], [0.43, 3.89, 36.73], [2.1, 6.27, 36.73], [3.81, 5.08, 35.88], [1.27, 7.63, 35.88], [4.99, 6.81, 35.03], [2.64, 3.35, 35.03], [2.65, 5.91, 34.14], [4.98, 4.25, 34.15], [3.81, 2.53, 33.33], [1.27, 5.08, 33.34], [2.12, 3.71, 32.53], [0.42, 6.45, 32.53], [2.91, 6.44, 31.54], [4.72, 3.73, 31.54], [1.28, 7.64, 30.86], [3.81, 5.08, 30.72], [2.55, 4.06, 29.95], [5.07, 6.1, 29.95], [0.2, 8.91, 46.89], [2.34, 1.25, 46.89], [3.81, 10.17, 45.98], [1.27, 2.53, 46.22], [5.02, 1.62, 45.34], [2.6, 8.54, 45.34], [2.65, 0.83, 44.3], [4.98, 9.33, 44.3], [3.81, 7.63, 43.54], [1.27, 10.18, 43.52], [2.1, 8.79, 42.71], [0.43, 1.37, 42.71], [2.98, 1.34, 41.82], [4.64, 8.81, 41.82], [1.27, 2.53, 40.97], [3.81, 10.17, 40.98], [2.45, 9.36, 40.13], [0.09, 0.8, 40.13], [0.09, 8.44, 39.27], [2.45, 1.72, 39.27], [1.27, 10.18, 38.43], [3.81, 2.53, 38.42], [4.64, 1.17, 37.58], [2.98, 8.98, 37.58], [0.43, 8.98, 36.73], [2.1, 1.17, 36.73], [3.81, 10.17, 35.88], [1.27, 2.53, 35.88], [4.99, 1.72, 35.03], [2.64, 8.44, 35.03], [2.65, 0.82, 34.14], [4.98, 9.34, 34.14], [3.81, 7.63, 33.33], [1.27, 10.18, 33.33], [2.11, 8.8, 32.54], [0.43, 1.37, 32.54], [2.9, 1.33, 31.51], [4.73, 8.84, 31.51], [1.26, 2.52, 30.87], [3.81, 10.18, 30.65], [2.56, 9.12, 29.95], [5.07, 1.05, 29.95]], "relaxed_positions_A": [[4.74, 1.58, 6.87], [2.9, 8.61, 6.87], [0.4, 5.96, 7.15], [2.15, 4.23, 7.15], [3.82, 10.19, 8.36], [1.52, 7.64, 8.55], [1.03, 2.56, 8.55], [3.82, 5.1, 8.75], [0.41, 9.31, 9.95], [2.15, 0.88, 9.95], [4.72, 3.49, 10.23], [2.92, 6.7, 10.23], [0.36, 6.69, 12.85], [2.18, 3.5, 12.85], [4.69, 0.87, 13.09], [2.95, 9.32, 13.09], [1.27, 5.09, 14.34], [3.6, 2.55, 14.51], [4.04, 7.64, 14.51], [1.27, 0.0, 14.69], [4.69, 4.22, 15.94], [2.95, 5.97, 15.94], [0.36, 8.6, 16.17], [2.18, 1.59, 16.17], [4.73, 1.59, 18.77], [2.91, 8.6, 18.77], [0.4, 5.97, 19.01], [2.15, 4.22, 19.01], [3.82, 0.0, 20.26], [1.5, 7.64, 20.43], [1.05, 2.55, 20.43], [3.82, 5.09, 20.61], [0.4, 9.32, 21.86], [2.15, 0.87, 21.86], [4.73, 3.5, 22.09], [2.91, 6.69, 22.09], [0.37, 6.7, 24.67], [2.17, 3.48, 24.67], [4.71, 0.85, 24.97], [2.93, 9.32, 24.97], [1.27, 5.09, 26.14], [3.61, 2.57, 26.32], [4.02, 7.61, 26.32], [1.27, 10.18, 26.59], [4.7, 4.22, 27.74], [2.93, 5.95, 27.74], [0.33, 8.55, 28.0], [2.21, 1.63, 28.0], [0.2, 3.82, 46.92], [2.34, 6.35, 46.92], [3.81, 5.08, 46.01], [1.27, 7.63, 46.25], [5.02, 6.72, 45.37], [2.6, 3.45, 45.37], [2.65, 5.93, 44.33], [4.98, 4.24, 44.33], [3.81, 2.54, 43.57], [1.27, 5.08, 43.55], [2.11, 3.7, 42.74], [0.43, 6.47, 42.74], [2.98, 6.44, 41.85], [4.65, 3.72, 41.85], [1.27, 7.63, 41.0], [3.82, 5.08, 41.01], [2.45, 4.27, 40.16], [0.09, 5.9, 40.16], [0.09, 3.35, 39.3], [2.45, 6.82, 39.3], [1.27, 5.08, 38.46], [3.82, 7.63, 38.45], [4.64, 6.27, 37.61], [2.98, 3.89, 37.61], [0.44, 3.89, 36.76], [2.1, 6.27, 36.76], [3.82, 5.08, 35.91], [1.27, 7.63, 35.91], [4.99, 6.82, 35.06], [2.64, 3.35, 35.06], [2.65, 5.91, 34.18], [4.98, 4.26, 34.18], [3.81, 2.54, 33.34], [1.27, 5.08, 33.36], [2.12, 3.7, 32.57], [0.42, 6.46, 32.57], [2.91, 6.44, 31.57], [4.72, 3.73, 31.57], [1.27, 7.65, 30.88], [3.82, 5.08, 30.73], [2.54, 4.04, 30.01], [5.1, 6.12, 30.01], [0.2, 8.91, 46.92], [2.34, 1.26, 46.92], [3.81, 10.18, 46.01], [1.27, 2.54, 46.25], [5.02, 1.62, 45.37], [2.6, 8.55, 45.37], [2.65, 0.83, 44.33], [4.98, 9.34, 44.33], [3.81, 7.63, 43.57], [1.27, 10.18, 43.55], [2.11, 8.79, 42.74], [0.43, 1.37, 42.74], [2.98, 1.35, 41.85], [4.65, 8.82, 41.85], [1.27, 2.54, 41.0], [3.82, 10.18, 41.01], [2.45, 9.36, 40.16], [0.09, 0.8, 40.16], [0.09, 8.45, 39.3], [2.45, 1.72, 39.3], [1.27, 10.18, 38.46], [3.82, 2.54, 38.45], [4.64, 1.17, 37.61], [2.98, 8.99, 37.61], [0.44, 8.99, 36.76], [2.1, 1.18, 36.76], [3.82, 10.18, 35.91], [1.27, 2.54, 35.91], [4.99, 1.72, 35.06], [2.64, 8.45, 35.06], [2.65, 0.82, 34.18], [4.98, 9.35, 34.18], [3.82, 7.63, 33.34], [1.27, 10.18, 33.36], [2.11, 8.8, 32.58], [0.43, 1.37, 32.58], [2.9, 1.33, 31.55], [4.73, 8.84, 31.55], [1.27, 2.52, 30.88], [3.82, 10.18, 30.67], [2.55, 9.11, 30.0], [5.09, 1.06, 30.0]], "largest_force_eV_per_A": 0.047}, "notes_on_the_results": {"warnings": ["In the slab of ZrGeO₄, the elements' potentials have shifted from the bulk's by amounts that differ by 0.54 eV, and their mean places its edges."]}, "run_times": ["structure search with the learned potential PET-MAD and D3 (132 atoms): 352 s on 16 vCPUs (AMD EPYC).", "r²SCAN+rVV10 potentials and edges of a bulk crystal in our DFT code, 2 runs (12 to 24 atoms): 6 to 32 s each on 16 vCPUs (AMD EPYC, Intel Xeon).", "HSE06 band edges of a bulk crystal in our DFT code (24 atoms): 33 s on 60 vCPUs (Intel Xeon).", "HSE06 band edges of a bulk crystal in our DFT code (12 atoms): 14 s on 16 vCPUs (AMD EPYC).", "r²SCAN+rVV10 relaxation of a slab in our DFT code, 3 runs (48 to 132 atoms): 31 to 528 s each on 16 vCPUs (AMD EPYC).", "r²SCAN+rVV10 single point of a slab in our DFT code, 3 runs (48 to 132 atoms): 18 to 118 s each on 16 vCPUs (AMD EPYC, Intel Xeon)."]}